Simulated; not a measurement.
{"formula": "TiPt7Ge2", "space_group": "I4/mmm", "property": "Bader charges", "method": {"name": "r²SCAN, with Bader's analysis of the density", "program": "our DFT code", "known_error": "In our tests on over 100 crystals, our DFT code's and VASP's mean charges of an element differed by 0.01 e in the median, and by about 0.3 e at most, in perchlorates, where our DFT code's match a calculation with all the electrons."}, "notes": ["Sites are numbered by element in the order of the structure's list, and are given only where an element's atoms differ by 0.05 e or more.", "A Bader charge is not an oxidation state: in a salt it's usually smaller, and in an alloy it also counts how the atoms share the space.", "Our own script averages the atoms' charges, and gives any maximum of the density on a bond between two like atoms of a non-metal or metalloid to those atoms.", "Electrons between the atoms, as in an electride, count as an atom's unless the density has a maximum there.", "The values leave out spin–orbit coupling."], "structure": {"cell": {"a": 3.976, "c": 20.233}, "sites": [["Ti", "2a", 0, 0, 0], ["Pt", "2b", 0, 0, 0.5], ["Pt", "4d", 0, 0.5, 0.25], ["Pt", "8g", 0, 0.5, 0.0951], ["Ge", "4e", 0, 0, 0.3269]], "relaxed_in": "r²SCAN", "starting_structure": "a guess, made by putting other elements into another crystal's structure, and relaxing or resizing it with learned potentials"}, "values": {"mean_charges_e": {"Ti": 1.73, "Pt": -0.48, "Ge": 0.81}, "charges_of_unlike_sites_e": {"Pt1": -0.51, "Pt2": -0.42, "Pt3": -0.5}, "mean_basin_volumes_Å3": {"Ti": 8.8, "Pt": 18.4, "Ge": 11.2}}, "ground_state": {"method": "r²SCAN", "program": "our DFT code", "energy_above_hull_meV_per_atom": 0, "magnetic_order": "none"}, "run_times": {"this_property": ["Our DFT code, r²SCAN single point with Bader charges (10 atoms, 675 k-points): 26 s on 4 vCPUs (AMD EPYC)."]}}